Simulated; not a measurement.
{"formula": "Ra3GaN3", "space_group": "P6_3/m", "property": "relaxed structure and formation energy", "method": {"name": "r²SCAN+rVV10", "program": "dft", "known_error": "On compounds with a large volume per atom in our tests, it missed measured formation enthalpies by 0.06 eV per atom and volumes by 1.7% on average."}, "notes": ["The hull is built from a list of measured and predicted phases of these elements, in the same method. Most of those were relaxed by a learned potential and then loosely by DFT, which in a few left the potential's cell as it was.", "The formation energy is relative to bcc Ra, α-Ga and N₂ molecules.", "Our list of phases has no other structure of this formula, so none was compared.", "Nearly all the compounds of Ra from which the hull is built are copies of like elements' compounds, so a missing competing phase is likelier than usual.", "Radium has no stable isotope, so this crystal is radioactive."], "caution": "Some of these results are doubtful; see the notes after them.", "values": {"formation_energy_eV_per_atom": -0.585, "energy_above_hull_meV_per_atom": 0, "cohesive_energy_eV_per_atom": 3.79, "band_gap_eV": 0.0, "states_at_fermi_level_per_eV_per_atom": 0.02, "unenhanced_sommerfeld_coefficient_mJ_per_K2_per_mol_of_atoms": 0.05, "density_g_per_cm3": 7.64, "volume_Å3_per_atom": 24.52, "magnetic_order": "none", "formation_energy_with_spin_orbit_eV_per_atom": -0.593, "band_gap_with_spin_orbit_eV": 0.0, "states_at_fermi_level_with_spin_orbit_per_eV_per_atom": null, "dimensions_of_bonding": 3, "is_polar": false, "nearest_neighbours_Å": {"Ga–N": 1.9, "Ra–N": 2.76}, "neighbours": {"Ra": "5 N at 2.76 to 3.16 Å", "Ga": "3 N at 1.90 Å [GaN₃ trigonal plane]", "N": "1 Ga at 1.90 Å and 5 Ra at 2.76 to 3.16 Å"}, "shortest_distances_of_other_pairs_Å": {"Ra–Ga": 3.2, "Ra–Ra": 3.99}, "lowest_mixture_of_other_formulas": [{"formula": "Ra3Ga2N4", "space_group": "Pnna", "share_of_atoms": 0.643, "formation_energy_eV_per_atom": -0.642, "structure_is_by_analogy": true}, {"formula": "Ra2N", "space_group": "R-3m", "share_of_atoms": 0.286, "formation_energy_eV_per_atom": -0.428, "structure_is_by_analogy": true}, {"formula": "RaN2", "space_group": "C2/c", "share_of_atoms": 0.071, "formation_energy_eV_per_atom": -0.618, "structure_is_by_analogy": true}], "energy_above_that_mixture_meV_per_atom": -6}, "structure": {"cell": {"a": 8.234, "c": 5.846}, "sites": [["Ra", "6h", 0.3593, 0.0675, 0.25], ["Ga", "2c", "1/3", "2/3", 0.25], ["N", "6h", 0.1119, 0.6854, 0.25]], "relaxed_in": "r²SCAN+rVV10", "before_relaxation": {"source": "a guess, made by putting other elements into another crystal's structure, with its cell estimated from like compounds, by learned potentials and a fit to DFT's volumes", "space_group": "P6_3/m", "cell": {"a": 8.349, "c": 5.902}, "sites": [["Ra", "6h", 0.3521, 0.0594, 0.25], ["Ga", "2c", "1/3", "2/3", 0.25], ["N", "6h", 0.112, 0.6856, 0.25]]}}, "notes_on_the_results": {"notes": ["DFT reaches this structure both by itself and after a learned potential has taken the relaxation's first steps. No distortion of lower symmetry was looked for, except any that an order of spins or orbitals brings, so the crystal may be unstable against one.", "The values with spin–orbit coupling rest on a further run, with no atom moved. All the others leave it out. The states vary steeply with energy near the Fermi level, so their average can be far from the density at that level itself.", "The states at the Fermi level are averaged over about 0.1 eV. Its bands overlap so little that this average may be what gives it most of them, so they and the Sommerfeld coefficient are only rough.", "Through its 5 N, Ra shares edges with 6 Ra and 1 Ga, and corners with 8 Ra (Ra–N–Ra 87 to 167°) and 3 Ga. Through its 3 N, Ga shares edges with 3 Ra, and corners with 9 Ra.", "The relaxed crystal is itself among the listed phases, one built by analogy with a form of Ba₃GaN₃.", "No moments survive from a start with parallel spins.", "It has no gap, as the valence and conduction bands overlap, by at least 0.03 eV.", "With spin–orbit coupling any gap is at most 0.02 eV.", "Its bands, in r²SCAN+rVV10, touch or overlap only slightly, and that functional can close a real gap."]}, "run_times": {"relaxation_and_ground_state": ["The learned potential PET-MAD, first guess at the structure, which DFT may not use (14 atoms): 16 s on 4 vCPUs (Intel Xeon).", "r²SCAN+rVV10 single point, 3 runs (14 atoms): from 29 s (150 k-points, light settings) to 92 s (45 k-points, spin-polarised) on 4 vCPUs (Intel Xeon), summing to 3.2 min.", "r²SCAN+rVV10 single point, 2 runs (14 atoms): 10 s (150 k-points, spin-polarised, light settings) and 21 s (324 k-points) on 16 vCPUs (Intel Xeon).", "r²SCAN+rVV10 relaxation, 3 runs (14 atoms): from 26 s (175 k-points, 2 steps) to 3.5 min (96 k-points, 11 steps) on 16 vCPUs (Intel Xeon), summing to 4.9 min.", "r²SCAN+rVV10 single point with band energies, 3 runs (14 atoms, 175 k-points): from 27 s (bands at 18 k-points) to 74 s (bands at 319 k-points) on 16 vCPUs (Intel Xeon), summing to 2.4 min.", "r²SCAN+rVV10 single point with density of states (14 atoms, 80 k-points, 640-point k-mesh for the density of states): 24 s on 16 vCPUs (Intel Xeon).", "r²SCAN+rVV10+SOC single point with density of states (14 atoms, 80 k-points, 640-point k-mesh for the density of states): 3.5 min on 16 vCPUs (Intel Xeon).", "r²SCAN+rVV10+SOC single point with band energies (14 atoms, 80 k-points, bands at 10 k-points): 1.9 min on 16 vCPUs (Intel Xeon).", "Together these used 3.9 vCPU-hours."]}}